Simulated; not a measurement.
{"formula": "LaPdPtSb2", "space_group": "P4/nmm", "property": "plasma frequency and Fermi velocity", "method": {"name": "r²SCAN", "program": "The DFT code and BoltzTraP2 26.3.1", "known_error": "In our tests on 28 metals, its plasma frequencies missed the measured ones by 13% in the median and were mostly too high, most of all in the magnets Fe and FeSn, at 1.7 and 2.6 times the measured."}, "notes": ["BoltzTraP2 interpolated the bands from 228 irreducible k-points. The sums over the Fermi surface are at 300 K, without spin–orbit coupling. The plasma frequency is Drude's, unscreened. All electrons are taken to have one mean free path λ, which isn't calculated. Correlations that make electrons heavier are left out."], "structure": {"origin_choice": 2, "cell": {"a": 4.684, "c": 10.493}, "sites": [["La", "2c", 0.25, 0.25, 0.2408], ["Pd", "2a", 0.75, 0.25, 0], ["Pt", "2c", 0.25, 0.25, 0.623], ["Sb", "2b", 0.75, 0.25, 0.5], ["Sb", "2c", 0.25, 0.25, 0.8724]], "relaxed_in": "r²SCAN", "starting_structure": "a guess, made by putting other elements into another crystal's structure, and relaxing or resizing it with learned potentials"}, "values": {"plasma_frequency_eV": 3.7, "rms_fermi_velocity_1e5_m_per_s": 6.67, "resistivity_times_mean_free_path_1e-16_ohm_m2": 24.9, "lowest_plasma_frequency_eV": 2.35, "highest_plasma_frequency_eV": 4.22, "resistivity_times_mean_free_path_along_best_axis_1e-16_ohm_m2": 19.2, "resistivity_times_mean_free_path_along_worst_axis_1e-16_ohm_m2": 61.4}, "ground_state": {"method": "r²SCAN", "program": "dft", "energy_above_hull_meV_per_atom": 3, "magnetic_order": "none"}, "notes_on_the_results": {"notes": ["The plasma frequency is 4.22 eV in the ab plane and 2.35 along c, with a root mean square of 3.70. On their own k-mesh, these sums have 0.27 states per eV and atom at the Fermi level.", "The resistivity times λ is 19.2 × 10⁻¹⁶ Ω m² in the ab plane and 61.4 along c, with a harmonic mean of 24.9."]}, "run_times": {"this_property": ["r²SCAN single point with band energies (10 atoms, 196 k-points, bands at 40 k-points): 19 s on 4 vCPUs (AMD EPYC).", "r²SCAN single point with band energies, 4 runs (10 atoms, 196 k-points): from 9 s (bands at 105 k-points) to 29 s (bands at 320 k-points) on 16 vCPUs (AMD EPYC), summing to 75 s.", "BoltzTraP2, band interpolation and Boltzmann transport, 3 runs (10 atoms): from 3 s (5 bands, 40 irreducible k-points) to 5 s (6 bands, 228 irreducible k-points) on 4 vCPUs (AMD EPYC), summing to 13 s.", "Together these used 22 vCPU-minutes."]}}